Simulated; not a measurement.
{"series": "Adsorption of WF6 on bare Al₂O₃", "what_changes": "its form and face", "about": "These values are gathered from the members' own records, and the series may have further members that aren't given here. A pair of members is compared in the methods that have both. The methods disagree on it if two put it in opposite orders, each by more than any stated margin, and it's otherwise too close to tell if one is within that margin. Signs are counted likewise. A percentage is null where the mean size is within the margin. Agreement between methods doesn't show that they're right.", "quantities": [{"quantity": "adsorption energy, in eV", "methods_and_checks": ["Plane-wave PAW DFT, with one adsorbate in a periodic slab's cell. A learned potential proposed the poses, r²SCAN+rVV10 relaxed the best, and the other functionals took its lowest structure, which they relaxed again on metals and left as it was elsewhere, so another form may be lower in them. Each value is for the lowest structure found in which the adsorbate stays whole, counted from the clean slab and the free adsorbate, and is negative for binding. A member that reacted in every start, or in effect in its lowest structure, is missing. Reactions weren't searched for and no barrier was calculated, so a member with no remark on a lower product may be only metastable too. Members can also differ in their cell, as each one's coverage shows, and unlike surfaces in their slab's thickness and in how fully they're ended."], "members": [{"member": "bare α-Al₂O₃(0001)", "note": "0.7 per nm²; W bonded to the surface's O at 1.86 Å, with 1 W–F bond much stretched, with 1 Al–O bond of the slab opened; the search also met a lower product of a reaction, at -3.83 eV in r²SCAN+rVV10; its class is unchecked against measurements; its own record has a doubt", "r²SCAN+rVV10": -2.2, "rev-vdW-DF2": -1.85, "RPBE-D3": -1.67, "HSE06-D3": -2.06, "ωB97M-V": -2.13}, {"member": "bare α-Al₂O₃(1-102)", "note": "0.8 per nm²; W bonded to the surface's O at 1.96 Å, with 1 W–F bond much stretched, with 1 Al–O bond of the slab opened; its class is unchecked against measurements; its own record has a doubt", "r²SCAN+rVV10": -3.39, "rev-vdW-DF2": -2.82, "RPBE-D3": -2.36, "HSE06-D3": -3.25, "ωB97M-V": -3.36}, {"member": "bare amorphous Al₂O₃", "note": "0.9 per nm²; W bonded to the surface's O at 1.92 Å, with 1 W–F bond much stretched; the search also met a lower product of a reaction, at -3.31 eV in r²SCAN+rVV10; its class is unchecked against measurements; its own record has a doubt. ", "r²SCAN+rVV10": -2.5, "rev-vdW-DF2": -2.04, "RPBE-D3": -1.71, "HSE06-D3": -2.42, "ωB97M-V": -2.41}], "agreement": {"margin": 0.05, "all methods": {"on_each_member's_sign": {"agree": 3, "disagree": 0}, "on_each_pair's_order": {"agree": 2, "disagree": 0, "too_close_to_tell": 1}}, "rev-vdW-DF2 against r²SCAN+rVV10": {"on_each_member's_sign": {"agree": 3, "disagree": 0}, "on_each_pair's_order": {"agree": 3, "disagree": 0}, "mean_difference": 0.46, "mean_absolute_difference_as_percent_of_the_mean_size": 17.1, "mean_absolute_difference_in_changes_between_members_as_percent_of_their_mean_size": 18.5}, "RPBE-D3 against r²SCAN+rVV10": {"on_each_member's_sign": {"agree": 3, "disagree": 0}, "on_each_pair's_order": {"agree": 2, "disagree": 0, "too_close_to_tell": 1}, "mean_difference": 0.783, "mean_absolute_difference_as_percent_of_the_mean_size": 29.0, "mean_absolute_difference_in_changes_between_members_as_percent_of_their_mean_size": 42.0}, "HSE06-D3 against r²SCAN+rVV10": {"on_each_member's_sign": {"agree": 3, "disagree": 0}, "on_each_pair's_order": {"agree": 3, "disagree": 0}, "mean_difference": 0.12, "mean_absolute_difference_as_percent_of_the_mean_size": 4.4, "mean_absolute_difference_in_changes_between_members_as_percent_of_their_mean_size": 5.0}, "ωB97M-V against r²SCAN+rVV10": {"on_each_member's_sign": {"agree": 3, "disagree": 0}, "on_each_pair's_order": {"agree": 3, "disagree": 0}, "mean_difference": 0.0633, "mean_absolute_difference_as_percent_of_the_mean_size": 2.3, "mean_absolute_difference_in_changes_between_members_as_percent_of_their_mean_size": 5.0}}}]}